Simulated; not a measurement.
{"series": "Core-level shifts of the host's atoms around a guest on a site of In next to a vacancy of In in zinc-blende InP", "what_changes": "the guest and the charge, and with them at times the shape or the kind of site", "about": "These values are gathered from the members' own records, and the series may have further members that aren't given here. A pair of members is compared in the methods that have both. The methods disagree on it if two put it in opposite orders, each by more than any stated margin, and it's otherwise too close to tell if one is within that margin. Signs are counted likewise. A percentage is null where the mean size is within the margin. Agreement between methods doesn't show that they're right.", "quantities": [{"quantity": "the P 2p shift of any P that is bonded to H, or else of the defect's own P, or else of the one whose bonds it changes most, or if our count of bonds finds none, of the one within 5.5 Å that has the largest initial-state shift, against its own site in the perfect crystal (or, if it's on none, the mean of the sites), in eV", "methods_and_checks": ["Each is a ΔSCF shift in VASP, with a whole core hole, on r²SCAN's structure in a cell of 216 sites, and is positive for a higher binding energy. A small v is a vacancy. This method missed its lab check: r²SCAN's shifts of hosts' atoms were a mean 56% off those measured for the same bonds at surfaces, at interfaces and in films, mostly too large at charged defects and too small at neutral ones, and its shifts of guests were 89% off. That of Si–H in silicon had the wrong sign, and no metal's line was checked. In our tests on a few gas molecules, the frozen core of this PAW file for P made P 2p shifts about 8% larger than all-electron ΔSCF's in PySCF. With one k-point, atoms that should be alike beside a deep defect in silicon can differ in their places and shifts, and the most shifted of them is the one given. This host's narrow gap probably gives it the same error."], "members": [{"member": "Si_In–v_In(-2)", "note": "The P is on or near a site of its own, 2.2 Å from the nearest part of the defect, and has 1 Si at 2.23 Å and 2 In at 2.58 Å.", "r²SCAN": -0.58, "HSE06": -0.62, "PBEsol": -0.55}, {"member": "Sn_In–v_In(-2)", "note": "The P is on or near a site of its own, 2.3 Å from the nearest part of the defect, and has 1 Sn at 2.49 Å and 2 In at 2.56 Å.", "r²SCAN": -0.56, "HSE06": -0.58, "PBEsol": -0.51}], "agreement": {"margin": 0.1, "all methods": {"on_each_member's_sign": {"agree": 2, "disagree": 0}, "on_each_pair's_order": {"agree": 0, "disagree": 0, "too_close_to_tell": 1}}, "HSE06 against r²SCAN": {"on_each_member's_sign": {"agree": 2, "disagree": 0}, "on_each_pair's_order": {"agree": 0, "disagree": 0, "too_close_to_tell": 1}, "mean_difference": -0.03, "mean_absolute_difference_as_percent_of_the_mean_size": 5.3, "mean_absolute_difference_in_changes_between_members_as_percent_of_their_mean_size": null}, "PBEsol against r²SCAN": {"on_each_member's_sign": {"agree": 2, "disagree": 0}, "on_each_pair's_order": {"agree": 0, "disagree": 0, "too_close_to_tell": 1}, "mean_difference": 0.04, "mean_absolute_difference_as_percent_of_the_mean_size": 7.0, "mean_absolute_difference_in_changes_between_members_as_percent_of_their_mean_size": null}}}]}